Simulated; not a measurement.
{"title": "I dissolved in TaC, between its sites and at its vacancies", "series": ["I in conducting carbides, at vacancies", "I in conducting carbides, between the sites", "Light impurities in TaC, at C vacancies", "Light impurities in TaC, at Ta vacancies", "Light impurities in TaC, between the sites"], "method": "Plane-wave PAW DFT in VASP 6.6.1, in a neutral periodic cell of the ideal crystal, of fixed size, with no spin–orbit coupling. The supercells have no spin, though PBEsol tested the guest's main structures for a moment. The learned potentials PET-OMat-S 1.0 and PET-MAD-S 1.6 proposed structures and shaped the optimiser's steps, and give none of the values. r²SCAN relaxed them with quicker settings: a coarse 2×2×2 k-mesh, a smearing of 0.2 eV, a cutoff of 400 eV, and softer PAW datasets, some with fewer semicore shells. Those also gave the guest's force constants, by central differences with the host held still. Its final energies are single points at 500 eV, with the recommended or harder datasets, on a 5×5×5 mesh in the coarse mesh's density (Harris's energy), extrapolated from a smearing of 0.1 eV to none. For those each structure was given any symmetry that it had within 0.1 Å, and stretched to those datasets' lattice, which was relaxed at 800 eV. r²SCAN+rVV10, PBEsol and RPBE gave single points at those structures on the coarse mesh, stretched to each one's own lattice (for r²SCAN+rVV10 only to first order, by the pressure), and take r²SCAN's correction for the mesh and its force constants. Each relaxed its own gases and elements.", "search": "Each potential relaxed the guest from starts all over the crystal and within 2.8 Å of each vacancy, and shook the lowest forms. Forms with a neighbour of another element in the vacancy, and the guest at that neighbour's site, were also sought. r²SCAN screened the unlike low ones by single points, and relaxed the likeliest. A lower form can be missed, and the guest meets no other defect or guest. Twenty random cases were searched again, harder and from another seed but with the same potentials. They gave no lower interstitial, and one trap that was 0.04 eV lower. ", "definitions": "A solution energy is that of putting one guest atom in the crystal, in the lowest form found, and is positive where that costs energy. It's static unless it has the zero-point energies, of the guest and the gas alone. At a vacancy the guest may take the empty site or lie beside it, and the removed atom joins its own pure element (diamond; body-centred cubic Ta), so those energies are lower in a crystal that is poor in that element, and the sites are not for one equilibrium. A binding energy is that gained when an interstitial guest meets a vacancy that is already there. A solubility is the guests per host atom in equilibrium with 1 bar of each named gas, for an ideal gas and guests that don't meet. Above about −2 it only says how far the guest's activity must fall for the solution to be dilute, and any compound that the guest forms with the host would cap it. Values at a temperature count the guest's own harmonic vibrations and its equivalent places, but not the host's vibrations, expansion, melting or changes of phase, which can be worth a decade or two. A relaxation volume is the defect's swelling of the crystal at a fixed shape: the rise in the cell's pressure times its volume, over the bulk modulus for an even scaling of the perfect crystal. A free crystal's can differ much where the crystal is anisotropic or its atoms shift under pressure, and a small one even in sign. The strain energy is roughly what the even swelling would release, and hasn't been taken off.", "known_errors": "We found no sound measurement for this sort of guest and host, so these values are unchecked. In tests, a still finer mesh moved solution and binding energies by up to 0.07 eV (6%) in eight cases, harder datasets at 600 eV by up to 0.04 eV (1%) in six, and a self-consistent density moved five solution energies by up to 0.03 eV (1%). Seventeen metals' vacancies were within 3% of a second program's. The fine mesh's own correction can be 0.6 eV (20 to 60%), so the other methods, which borrow it, aren't wholly independent. The cell's size wasn't tested. Relaxation volumes come from the coarse mesh, and were up to 12% off for five interstitials, and probably about 20% for copper's vacancy, though one doubtful test gave 50%.", "doubts": ["Some of these results are doubtful; see the notes after them."], "host": {"name": "TaC", "structure": "rock salt", "space_group": "Fm-3m (225)", "r²SCAN lattice constants, Å": [4.467, 4.467, 4.467], "r²SCAN bulk modulus, under a uniform stretch with no relaxation, GPa": 339, "supercell": "128 sites, about 13 Å or more from their images", "formation energy, eV per atom": {"r²SCAN": -0.72, "r²SCAN+rVV10": -0.72, "PBEsol": -0.67, "RPBE": -0.64}, "r²SCAN mean Bader charges, e": {"Ta": 1.94, "C": -1.94}}, "forms": {"as an interstitial": {"solution energy, eV": {"from I₂ gas": {"static": {"r²SCAN": 14.22, "r²SCAN+rVV10": 14.06, "PBEsol": 13.79, "RPBE": 14.03}, "with zero-point energies": {"r²SCAN": 14.25, "r²SCAN+rVV10": 14.09, "PBEsol": 13.82, "RPBE": 14.07}}, "from HI, leaving H₂": {"static": {"r²SCAN": 14.3, "r²SCAN+rVV10": 14.13, "PBEsol": 13.87, "RPBE": 14.07}, "with zero-point energies": {"r²SCAN": 14.33, "r²SCAN+rVV10": 14.16, "PBEsol": 13.9, "RPBE": 14.11}}}, "agreement": "r²SCAN, r²SCAN+rVV10, PBEsol and RPBE put the static solution energy from I₂ gas from 13.79 to 14.22 eV, a spread of 3% of r²SCAN's value.", "log₁₀ of the solubility in this form": {"under I₂": {"100 °C": {"r²SCAN": -197.1, "r²SCAN+rVV10": -195.0, "PBEsol": -191.3, "RPBE": -194.6}, "400 °C": {"r²SCAN": -111.3, "r²SCAN+rVV10": -110.1, "PBEsol": -108.1, "RPBE": -109.9}, "800 °C": {"r²SCAN": -71.5, "r²SCAN+rVV10": -70.8, "PBEsol": -69.5, "RPBE": -70.6}}, "under HI and H₂": {"100 °C": {"r²SCAN": -198.8, "r²SCAN+rVV10": -196.5, "PBEsol": -193.1, "RPBE": -195.8}, "400 °C": {"r²SCAN": -112.5, "r²SCAN+rVV10": -111.2, "PBEsol": -109.3, "RPBE": -110.8}, "800 °C": {"r²SCAN": -72.4, "r²SCAN+rVV10": -71.6, "PBEsol": -70.4, "RPBE": -71.3}}}, "r²SCAN's lowest form": {"form": "The guest is on a site of C, 0.22 Å from its centre. Site with no atom of its own within 0.7 Å: C (2.9 Å from the guest). An atom of C (2.9 Å from the guest) lies off the sites, or shares one. An atom of C (2.9 Å from the guest) lies off the sites, or shares one.", "guest's nearest atoms' distances, Å": {"Ta": [2.58, 2.58, 2.6, 2.6, 2.69, 2.69], "C": [2.93, 2.93, 3.08, 3.08, 3.08, 3.08, 3.26, 3.26, 3.27, 3.27, 3.27, 3.27]}, "guest's Bader charge, e": -0.56, "guest's Bader volume, Å³": 19.8, "quanta of the guest's vibrations, meV": [25, 28, 30], "relaxation volume, Å³": 33.4, "strain energy of the fixed cell, eV": 0.83, "atoms around the guest (x y z from it, Å)": "Ta -2.57 0.17 0.17; Ta 2.57 0.17 0.17; Ta 0.00 -2.56 0.46; Ta 0.00 0.46 -2.56; Ta 0.00 0.19 2.68; Ta 0.00 2.68 0.19; C 0.00 -2.49 -1.55; C 0.00 -1.55 -2.49; C 2.24 -2.11 0.19; C -2.24 0.19 -2.11; C 2.24 0.19 -2.11; C -2.24 -2.11 0.19; C 0.00 2.52 -2.07; C 0.00 -2.07 2.52; C 2.23 0.15 2.39; C -2.23 2.39 0.15; C 2.23 2.39 0.15; C -2.23 0.15 2.39; C 0.00 2.38 2.38"}}, "at the C vacancy": {"lone vacancy's formation energy, eV": {"r²SCAN": 0.55, "r²SCAN+rVV10": 0.61, "PBEsol": 0.39, "RPBE": 0.38}, "solution energy, with the making of the vacancy, eV": {"from I₂ gas": {"static": {"r²SCAN": 9.44, "r²SCAN+rVV10": 9.23, "PBEsol": 8.83, "RPBE": 9.41}, "with zero-point energies": {"r²SCAN": 9.48, "r²SCAN+rVV10": 9.26, "PBEsol": 8.86, "RPBE": 9.45}}, "from HI, leaving H₂": {"static": {"r²SCAN": 9.52, "r²SCAN+rVV10": 9.3, "PBEsol": 8.91, "RPBE": 9.45}, "with zero-point energies": {"r²SCAN": 9.55, "r²SCAN+rVV10": 9.33, "PBEsol": 8.95, "RPBE": 9.49}}}, "binding energy, eV": {"static": {"r²SCAN": 5.33, "r²SCAN+rVV10": 5.45, "PBEsol": 5.35, "RPBE": 5.0}, "with zero-point energies": {"r²SCAN": 5.33, "r²SCAN+rVV10": 5.44, "PBEsol": 5.35, "RPBE": 5.0}}, "agreement": "r²SCAN, r²SCAN+rVV10, PBEsol and RPBE put the static binding energy from 5.00 to 5.45 eV, a spread of 8% of r²SCAN's value.", "log₁₀ of the vacancies per host atom that would trap half of the guests": {"100 °C": {"r²SCAN": -71.1, "r²SCAN+rVV10": -72.7, "PBEsol": -71.5, "RPBE": -66.7}, "400 °C": {"r²SCAN": -39.1, "r²SCAN+rVV10": -40.0, "PBEsol": -39.3, "RPBE": -36.6}, "800 °C": {"r²SCAN": -24.2, "r²SCAN+rVV10": -24.8, "PBEsol": -24.3, "RPBE": -22.7}}, "in r²SCAN": {"form": "The guest is on a site of C, 0.0 Å from its centre.", "guest's nearest atoms' distances, Å": {"Ta": [2.59, 2.59, 2.59, 2.59, 2.59, 2.59], "C": [3.16, 3.16, 3.16, 3.16, 3.16, 3.16, 3.16, 3.16, 3.16, 3.16, 3.16, 3.16]}, "guest's Bader charge, e": -0.57, "guest's Bader volume, Å³": 19.4, "quanta of the guest's vibrations, meV": [29, 29, 29], "relaxation volume, Å³": 22.1, "strain energy of the fixed cell, eV": 0.36, "atoms around the guest (x y z from it, Å)": "Ta -2.59 0.00 0.00; Ta 0.00 -2.59 0.00; Ta 0.00 0.00 2.59; Ta 0.00 0.00 -2.59; Ta 0.00 2.59 0.00; Ta 2.59 0.00 0.00; C 0.00 2.24 2.24; C 0.00 -2.24 -2.24; C 2.24 0.00 2.24; C 2.24 -2.24 0.00; C -2.24 0.00 -2.24; C -2.24 2.24 0.00; C 2.24 2.24 0.00; C 2.24 0.00 -2.24; C 0.00 2.24 -2.24; C -2.24 -2.24 0.00; C -2.24 0.00 2.24; C 0.00 -2.24 2.24"}}, "at the Ta vacancy": {"lone vacancy's formation energy, eV": {"r²SCAN": 3.35, "r²SCAN+rVV10": 3.57, "PBEsol": 4.13, "RPBE": 3.33}, "solution energy, with the making of the vacancy, eV": {"from I₂ gas": {"static": {"r²SCAN": 10.33, "r²SCAN+rVV10": 10.07, "PBEsol": 9.34, "RPBE": 10.04}, "with zero-point energies": {"r²SCAN": 10.36, "r²SCAN+rVV10": 10.09, "PBEsol": 9.37, "RPBE": 10.07}}, "from HI, leaving H₂": {"static": {"r²SCAN": 10.41, "r²SCAN+rVV10": 10.14, "PBEsol": 9.43, "RPBE": 10.08}, "with zero-point energies": {"r²SCAN": 10.43, "r²SCAN+rVV10": 10.16, "PBEsol": 9.45, "RPBE": 10.11}}}, "binding energy, eV": {"static": {"r²SCAN": 7.24, "r²SCAN+rVV10": 7.56, "PBEsol": 8.57, "RPBE": 7.32}, "with zero-point energies": {"r²SCAN": 7.25, "r²SCAN+rVV10": 7.57, "PBEsol": 8.58, "RPBE": 7.33}}, "agreement": "r²SCAN, r²SCAN+rVV10, PBEsol and RPBE put the static binding energy from 7.24 to 8.57 eV, a spread of 18% of r²SCAN's value.", "log₁₀ of the vacancies per host atom that would trap half of the guests": {"100 °C": {"r²SCAN": -97.3, "r²SCAN+rVV10": -101.6, "PBEsol": -115.4, "RPBE": -98.4}, "400 °C": {"r²SCAN": -53.7, "r²SCAN+rVV10": -56.1, "PBEsol": -63.7, "RPBE": -54.3}, "800 °C": {"r²SCAN": -33.5, "r²SCAN+rVV10": -35.0, "PBEsol": -39.8, "RPBE": -33.9}}, "in r²SCAN": {"form": "The guest is on a site of Ta, 0.0 Å from its centre.", "guest's nearest atoms' distances, Å": {"C": [2.2, 2.2, 2.2, 2.2, 2.2, 2.2]}, "guest's Bader charge, e": 1.53, "guest's Bader volume, Å³": 13.2, "quanta of the guest's vibrations, meV": [22, 22, 22], "relaxation volume, Å³": 5.3, "strain energy of the fixed cell, eV": 0.02, "atoms around the guest (x y z from it, Å)": "C 2.20 0.00 0.00; C 0.00 2.20 0.00; C 0.00 0.00 -2.20; C 0.00 0.00 2.20; C 0.00 -2.20 0.00; C -2.20 0.00 0.00; Ta 0.00 2.29 2.29; Ta 0.00 -2.29 -2.29; Ta 2.29 0.00 2.29; Ta 2.29 -2.29 0.00; Ta -2.29 0.00 -2.29; Ta -2.29 2.29 0.00; Ta 2.29 2.29 0.00; Ta 2.29 0.00 -2.29; Ta 0.00 2.29 -2.29; Ta -2.29 -2.29 0.00; Ta -2.29 0.00 2.29; Ta 0.00 -2.29 2.29"}}}, "notes_on_the_results": {"doubts": ["The fixed cell holds 0.83 eV of strain with the lowest interstitial, and in a larger one its energy would probably be lower by half of that or more.", "The fixed cell holds 0.36 eV of strain with the guest at the C vacancy, and in a larger one its energy would probably be lower by half of that or more."]}, "run_times": ["a perfect crystal, relaxed in r²SCAN in VASP, 4 runs (1 to 2 atoms): 60 to 200 s each on 32 vCPUs (AMD EPYC).", "a perfect crystal, relaxed in PBEsol in VASP, 3 runs (1 to 2 atoms): 45 to 65 s each on 32 vCPUs (AMD EPYC, Intel Xeon).", "a perfect crystal, relaxed in RPBE in VASP, 3 runs (1 to 2 atoms): 35 to 79 s each on 32 vCPUs (AMD EPYC, Intel Xeon).", "a perfect crystal, relaxed in r²SCAN+rVV10 in VASP, 3 runs (1 to 2 atoms): 43 to 73 s each on 32 vCPUs (AMD EPYC).", "a reference gas, relaxed in r²SCAN in VASP, with its vibrations, 3 runs (2 atoms): 191 to 381 s each on 16 vCPUs (AMD EPYC, Intel Xeon).", "a reference gas, relaxed in PBEsol in VASP, with its vibrations, 3 runs (2 atoms): 65 to 195 s each on 16 vCPUs (AMD EPYC).", "a reference gas, relaxed in RPBE in VASP, with its vibrations, 3 runs (2 atoms): 65 to 102 s each on 16 vCPUs (AMD EPYC).", "a reference gas, relaxed in r²SCAN+rVV10 in VASP, with its vibrations, 3 runs (2 atoms): 435 to 550 s each on 16 vCPUs (AMD EPYC, Intel Xeon).", "single points in r²SCAN and r²SCAN+rVV10 in VASP, with Bader charges by critic2, and r²SCAN's levels on the fine mesh, 7 runs (127 to 129 atoms): 2,503 to 5,983 s each on 32 vCPUs (AMD EPYC, Intel Xeon).", "a PBEsol single point in VASP, on the coarse mesh, 7 runs (127 to 129 atoms): 718 to 1,295 s each on 16 vCPUs (AMD EPYC, Intel Xeon).", "a RPBE single point in VASP, on the coarse mesh, 7 runs (127 to 129 atoms): 833 to 1,470 s each on 16 vCPUs (AMD EPYC, Intel Xeon).", "a search for forms and paths with the learned potential PET-OMat-S 1.0, which only proposes structures (129 atoms): 4,043 s on 8 vCPUs (AMD EPYC).", "a search for forms and paths with the learned potential PET-MAD-S 1.6, which only proposes structures (129 atoms): 3,636 s on 8 vCPUs (AMD EPYC).", "the choice of the next runs, with any further paths from the learned potential PET-OMat-S 1.0, 6 runs: 3 to 515 s each on 4 vCPUs (AMD EPYC, Intel Xeon).", "a r²SCAN single point in VASP, to screen a proposed structure, 27 runs (127 to 129 atoms): 550 to 1,259 s each on 16 vCPUs (AMD EPYC, Intel Xeon).", "a r²SCAN relaxation in VASP, with the guest's force constants, 4 runs (128 to 129 atoms): 1,993 to 2,344 s each on 32 vCPUs (AMD EPYC, Intel Xeon).", "a r²SCAN search for a saddle in VASP, with the guest's force constants and a descent to its ends (129 atoms): 20,020 s on 32 vCPUs (Intel Xeon).", "PBEsol single points in VASP, with and without spin, 4 runs (128 to 129 atoms): 1,676 to 4,490 s each on 16 vCPUs (AMD EPYC).", "a search for single sites' forms with the learned potential PET-MAD-S 1.6, which only proposes structures, 2 runs (127 atoms): 612 to 637 s each on 4 vCPUs (AMD EPYC).", "a search for single sites' forms with the learned potential PET-OMat-S 1.0, which only proposes structures, 2 runs (127 atoms): 419 to 481 s each on 4 vCPUs (AMD EPYC).", "a r²SCAN relaxation in VASP, 2 runs (127 atoms): 1,530 to 2,041 s each on 32 vCPUs (AMD EPYC, Intel Xeon).", "a search for the guest's forms at a vacancy with the learned potential PET-OMat-S 1.0, which only proposes structures, 4 runs (128 atoms): 126 to 291 s each on 8 vCPUs (AMD EPYC).", "a search for the guest's forms at a vacancy with the learned potential PET-MAD-S 1.6, which only proposes structures, 2 runs (128 atoms): 199 to 396 s each on 8 vCPUs (AMD EPYC, Intel Xeon)."]}